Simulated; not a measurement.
{"material": "Fm-3m NiSi₂(111) on I4/mcm AgAuF₄(112)", "family": "metals on semiconductors and insulators", "design": {"substrate": "AgAuF4", "film": "NiSi2", "fit": 1}, "method": "One abrupt interface between two stoichiometric slabs in vacuum, at 0 K, with the film strained to the substrate. Indices are on the axes of each space group's standard setting. Each crystal was relaxed beforehand in r²SCAN+rVV10 in VASP. The learned potential PET-MAD ranked its faces and endings, and with D3 chose the arrangement, and but for magnetic metals and some other magnets set the film's thinning and inner displacements and each slab's far face, which DFT holds as they are. r²SCAN+rVV10 in our DFT code (PAW, 480 eV, dipole correction) relaxed up to 6 Å on each side of the interface, and the same atoms of each slab alone, for up to three pairs of endings. The values are those of the pair with the highest work of separation less the cost of its two cuts, which is the potential's less what the bare slabs gain in DFT. Band edges are those of the unstrained bulk crystals in HSE06, plus any spin–orbit shift from r²SCAN in VASP, lined up by the atoms' potentials in each slab's middle, and followed to the interface along any field there.", "check_against_measurements": {"summary": "The barriers were compared with published measurements on 249 pairs, whatever face was measured and with a pair's two barriers related by its measured gap, and were 0.45 eV off for electrons and 0.53 for holes (root mean square), with the largest misses on wide gaps. Their differences between two substrates under one metal beat predicting none, though for electrons only narrowly without the gaps of over 5 eV, but those between two metals on one substrate didn't: they were 0.44 eV off against 0.38, though 70% of those measured at 0.2 eV or more had the right sign. The works were compared with those of 62 pairs, mostly from liquid drops on ceramics or glass and then raised by 28% (the median by which the solid metals' calculated surface energies exceed their liquids' measured surface tensions), and were 0.76 J/m² too high on average, most of all on nitrides, SiC and diamond, and their differences were worse than predicting none (1.04 against 0.54 J/m²). The dipole is unchecked. Where two metals' barriers were calculated to differ by 0.65 eV or more, the measured difference was typically a third of that, so a ranking of metals is the calculation's, and may not hold in real contacts. The 25 electron barriers that were calculated at 0.6 eV or less, with 1.5 eV or more for holes, were 0.5 eV too low on average. About a fifth of the library was added after this comparison: most of its magnets, ordered alloys and semimetals, every crystal of over 24 atoms, and those with Pr, Nd or a noble gas. Eleven electron barriers with those metals, seven of them Cr's, were then 0.77 eV off, or 0.43 without Cr on BN, which was 2.2 eV too low. Three more were stopped unfinished.", "properties": {"electron barrier": {"bar": "missed, with an error in a change of substrate of 0.63 eV, against a bar of 0.40 and 1.31 for predicting no change", "least_change_taken_as_resolved": "0.65 eV"}, "hole barrier": {"bar": "missed, with an error in a change of substrate of 0.80 eV, against a bar of 0.40 and 1.71 for predicting no change", "least_change_taken_as_resolved": "0.8 eV"}}, "failed": {"a barrier's change between two metals on one substrate": "an error of 0.44 eV, against a bar of 0.40 and 0.38 for predicting no change", "work of separation": "an error in a change of 1.04 J/m², against a bar of 0.45 and 0.54 for predicting no change"}}, "warnings": ["Nothing tests whether the two crystals would react, or whether this interface could be grown. Other faces, endings or oxygen contents can give very different values."], "caution": "Some of these results are doubtful; see the notes after them.", "substrate": {"formula": "AgAuF4", "space_group": "I4/mcm", "lattice_lengths_A": [5.623, 5.623, 10.803], "face": "(112)", "cells_in_the_ending": 1, "outer_planes_before_relaxing": "F, F₂ at 1.1 Å, Ag₂Au₂F at 1.9 Å, F at 2.2 Å", "hse06_gap_eV": 2.3, "r2scan_rvv10_gap_without_spin_orbit_coupling_eV": 1.03, "spin_orbit_coupling_included": true, "bare_ionisation_energy_eV": 8.18, "bare_electron_affinity_eV": 5.88}, "film": {"formula": "NiSi2", "space_group": "Fm-3m", "lattice_lengths_A": [5.375, 5.375, 5.375], "face": "(111)", "cells_in_the_ending": 1, "outer_planes_before_relaxing": "Si, Ni at 0.8 Å, Si at 1.6 Å", "note": "The lattice lengths are the unstrained crystal's, and the bare levels the strained film's.", "bare_work_function_eV": 4.82}, "fit": "4 cells of NiSi₂(111) on 1 of AgAuF₄(112), with [1-21] along [11-1], in 53.3 Å² and 132 atoms; the film is strained by +4.6% and +1.9% in the plane and −1.9% along its normal", "values": {"electron_barrier_eV": 1.17, "hole_barrier_eV": 1.13, "work_of_separation_J_per_m2": 3.13, "shortest_distance_across_A": 1.61, "interface_dipole_eV": -2.23}, "standard_errors": {}, "definitions": {"electron_barrier_eV": "The substrate's conduction edge less the Fermi level.", "hole_barrier_eV": "The Fermi level less the substrate's valence edge.", "work_of_separation_J_per_m2": "The energy to part the interface into two relaxed slabs, with the film still strained.", "shortest_distance_across_A": "The shortest distance between an atom of the substrate and one of the film.", "interface_dipole_eV": "How far joining raises the film's levels against the substrate's, from where a common vacuum level puts them."}, "search": ["the learned potential PET-MAD, with D3's dispersion, relaxed 32 placings, and has a work of separation of 3.30 J/m² for this one", "AgAuF₄ ends, before relaxing and in one cell of its face, in F, F₂ at 1.1 Å, Ag₂Au₂F at 1.9 Å, F at 2.2 Å", "NiSi₂ ends, before relaxing and in one cell of its face, in Si, Ni at 0.8 Å, Si at 1.6 Å"], "other_endings": [], "bonding": "shortest distance across 1.61 Å (Si–F, the film's atom first); contacts within 1.17 times their covalent radii and 0.7 Å of both atoms' shortest: Si–F 9.4 per nm² at 1.61–1.66 Å, Si–Au 1.9 per nm² at 2.34 Å, Si–Ag 1.9 per nm² at 2.57 Å, Ni–Au 1.9 per nm² at 2.58 Å, Ni–Ag 1.9 per nm² at 2.67 Å", "structure": {"cell_A": [[6.707, 0.0, 0.0], [0.0, 7.952, 0.0], [0.0, 0.0, 48.0]], "symbols": "F F F F Ag Ag Au Au F F F F F F F F Ag Ag Au Au F F F F F F F F Ag Ag Au Au F F F F F F F F Ag Ag Au Au F F F F F F F F Ag Ag Au Au F F F F F F F F Ag Ag Au Au F F F F F F F F Ag Ag Au Au F F F F Si Ni Si Si Ni Si Si Ni Si Si Ni Si Si Ni Si Si Ni Si Si Ni Si Si Ni Si Si Ni Si Si Ni Si Si Ni Si Si Ni Si Si Ni Si Si Ni Si Si Ni Si Si Ni Si", "substrate_atoms": 84, "positions_from_the_learned_potential_A": [[4.98, 5.96, 6.82], [5.98, 0.62, 8.05], [5.98, 3.35, 8.04], [2.75, 5.97, 8.38], [1.36, 4.03, 8.82], [1.36, 7.9, 8.83], [4.68, 5.96, 8.69], [4.8, 1.99, 8.73], [6.6, 5.96, 9.05], [3.58, 3.35, 9.41], [3.57, 0.63, 9.41], [0.77, 1.99, 10.1], [4.39, 5.97, 10.65], [1.54, 4.58, 11.22], [1.54, 7.34, 11.22], [5.23, 1.99, 11.69], [3.81, 7.95, 11.95], [3.8, 3.98, 11.95], [0.45, 1.99, 12.02], [0.43, 5.96, 12.03], [2.38, 1.98, 12.32], [6.04, 7.35, 12.84], [6.04, 4.57, 12.84], [3.1, 5.96, 13.28], [0.16, 1.99, 13.96], [3.92, 0.6, 14.4], [3.92, 3.38, 14.4], [0.87, 5.96, 14.92], [6.16, 3.98, 15.22], [6.16, 0.0, 15.22], [2.81, 5.96, 15.22], [2.81, 1.99, 15.22], [4.75, 5.96, 15.52], [1.69, 3.38, 16.04], [1.69, 0.6, 16.04], [5.45, 1.99, 16.49], [2.52, 5.96, 17.16], [6.28, 4.57, 17.61], [6.28, 7.35, 17.61], [3.23, 1.99, 18.13], [1.81, 0.0, 18.43], [1.81, 3.98, 18.43], [5.16, 1.99, 18.43], [5.16, 5.96, 18.43], [0.4, 1.99, 18.73], [4.05, 7.35, 19.25], [4.05, 4.57, 19.25], [1.1, 5.96, 19.69], [4.87, 1.99, 20.37], [1.93, 0.6, 20.81], [1.93, 3.38, 20.81], [5.58, 5.96, 21.33], [4.17, 3.98, 21.63], [4.17, 0.0, 21.63], [0.81, 5.96, 21.63], [0.81, 1.99, 21.63], [2.75, 5.96, 21.93], [6.41, 3.38, 22.45], [6.41, 0.6, 22.45], [3.46, 1.99, 22.89], [0.52, 5.96, 23.57], [4.22, 4.6, 23.99], [4.17, 7.36, 23.97], [1.26, 1.95, 24.64], [6.37, 0.05, 24.87], [6.56, 4.03, 24.99], [3.2, 2.07, 24.81], [3.14, 5.98, 24.85], [5.14, 2.15, 24.98], [2.08, 7.41, 25.67], [2.1, 4.63, 25.79], [6.15, 6.05, 26.17], [2.92, 2.22, 26.75], [5.47, 0.5, 27.3], [0.05, 3.1, 27.25], [2.49, 6.13, 28.74], [1.6, 3.47, 28.76], [1.09, 0.82, 27.19], [4.4, 6.0, 27.29], [5.89, 1.75, 28.99], [0.12, 6.09, 29.33], [4.36, 4.11, 29.16], [3.19, 0.96, 28.88], [4.66, 7.06, 29.77], [6.34, 0.07, 41.18], [1.88, 0.07, 40.46], [0.78, 2.06, 39.79], [1.86, 0.06, 38.18], [0.76, 2.05, 37.44], [6.36, 0.06, 36.74], [0.77, 2.05, 35.13], [6.37, 0.07, 34.47], [1.88, 0.05, 33.68], [6.39, 7.95, 32.12], [1.95, 0.02, 31.41], [0.77, 1.99, 30.7], [6.34, 4.05, 41.18], [1.88, 4.05, 40.46], [0.78, 6.03, 39.79], [1.86, 4.04, 38.18], [0.76, 6.03, 37.44], [6.36, 4.04, 36.74], [0.76, 6.02, 35.14], [6.37, 4.03, 34.4], [1.9, 4.06, 33.63], [6.4, 4.01, 32.05], [1.92, 4.06, 31.32], [1.52, 6.06, 30.1], [2.99, 2.06, 41.18], [5.24, 2.06, 40.46], [4.13, 4.04, 39.79], [5.21, 2.05, 38.18], [4.11, 4.04, 37.44], [3.01, 2.05, 36.74], [4.12, 4.03, 35.12], [3.0, 2.06, 34.41], [5.27, 2.03, 33.68], [2.96, 2.05, 32.09], [5.21, 1.99, 31.43], [4.17, 4.02, 30.78], [2.99, 6.03, 41.18], [5.24, 6.03, 40.46], [4.13, 0.07, 39.79], [5.21, 6.03, 38.18], [4.11, 0.06, 37.44], [3.01, 6.03, 36.74], [4.1, 0.06, 35.13], [3.01, 6.01, 34.45], [5.28, 6.04, 33.74], [3.03, 6.03, 32.13], [5.24, 5.94, 31.57], [3.91, 0.5, 30.25]], "relaxed_positions_A": [[4.98, 5.96, 6.82], [5.98, 0.62, 8.05], [5.98, 3.35, 8.04], [2.75, 5.97, 8.38], [1.36, 4.03, 8.82], [1.36, 7.9, 8.83], [4.68, 5.96, 8.69], [4.8, 1.99, 8.73], [6.6, 5.96, 9.05], [3.58, 3.35, 9.41], [3.57, 0.63, 9.41], [0.77, 1.99, 10.1], [4.39, 5.97, 10.65], [1.54, 4.58, 11.22], [1.54, 7.34, 11.22], [5.23, 1.99, 11.69], [3.81, 7.95, 11.95], [3.8, 3.98, 11.95], [0.45, 1.99, 12.02], [0.43, 5.96, 12.03], [2.38, 1.98, 12.32], [6.04, 7.35, 12.84], [6.04, 4.57, 12.84], [3.1, 5.96, 13.28], [0.16, 1.99, 13.96], [3.92, 0.6, 14.4], [3.92, 3.38, 14.4], [0.87, 5.96, 14.92], [6.16, 3.98, 15.22], [6.16, 0.0, 15.22], [2.81, 5.96, 15.22], [2.81, 1.99, 15.22], [4.75, 5.96, 15.52], [1.69, 3.38, 16.04], [1.69, 0.6, 16.04], [5.45, 1.99, 16.49], [2.52, 5.96, 17.16], [6.28, 4.57, 17.61], [6.28, 7.35, 17.61], [3.23, 1.99, 18.13], [1.81, 0.0, 18.43], [1.81, 3.98, 18.43], [5.16, 1.99, 18.43], [5.16, 5.96, 18.43], [0.4, 1.99, 18.73], [4.05, 7.35, 19.25], [4.05, 4.57, 19.25], [1.1, 5.96, 19.69], [4.87, 1.99, 20.37], [1.93, 0.6, 20.81], [1.93, 3.38, 20.81], [5.58, 5.96, 21.33], [4.17, 3.98, 21.63], [4.17, 0.0, 21.63], [0.81, 5.96, 21.63], [0.81, 1.99, 21.63], [2.75, 5.96, 21.93], [6.41, 3.38, 22.45], [6.41, 0.6, 22.45], [3.46, 1.99, 22.89], [0.52, 5.96, 23.57], [4.29, 4.63, 23.99], [4.21, 7.38, 23.94], [1.3, 2.01, 24.62], [6.39, 0.02, 24.81], [6.56, 4.02, 25.0], [3.25, 2.1, 24.82], [3.15, 5.98, 24.81], [5.18, 2.12, 24.97], [2.04, 7.37, 25.63], [2.09, 4.63, 25.7], [6.11, 6.03, 26.15], [3.02, 2.26, 26.75], [5.5, 0.57, 27.24], [0.19, 3.13, 27.22], [2.44, 6.11, 28.73], [1.65, 3.47, 28.79], [1.11, 0.87, 27.11], [4.44, 6.09, 27.33], [5.96, 1.65, 29.0], [0.09, 6.06, 29.36], [4.36, 4.12, 29.22], [3.2, 0.94, 28.85], [4.58, 7.03, 29.78], [6.3, 0.02, 41.25], [1.84, 0.02, 40.53], [0.74, 2.01, 39.87], [1.82, 0.02, 38.25], [0.72, 2.0, 37.51], [6.32, 0.02, 36.81], [0.77, 2.03, 35.2], [6.37, 0.05, 34.53], [1.88, 0.02, 33.72], [6.38, 7.93, 32.16], [1.93, 0.03, 31.44], [0.79, 2.02, 30.72], [6.3, 4.0, 41.25], [1.84, 4.0, 40.53], [0.74, 5.99, 39.87], [1.82, 3.99, 38.25], [0.72, 5.98, 37.51], [6.32, 3.99, 36.81], [0.76, 5.99, 35.2], [6.36, 4.0, 34.46], [1.89, 4.04, 33.68], [6.39, 3.99, 32.07], [1.92, 4.05, 31.37], [1.52, 6.06, 30.11], [2.95, 2.01, 41.25], [5.2, 2.01, 40.53], [4.09, 4.0, 39.87], [5.18, 2.0, 38.25], [4.07, 3.99, 37.51], [2.97, 2.0, 36.81], [4.11, 4.0, 35.19], [3.0, 2.04, 34.47], [5.26, 1.99, 33.7], [2.98, 2.04, 32.13], [5.22, 1.96, 31.45], [4.17, 3.98, 30.82], [2.95, 5.99, 41.25], [5.2, 5.99, 40.53], [4.09, 0.02, 39.87], [5.18, 5.98, 38.25], [4.07, 0.02, 37.51], [2.97, 5.98, 36.81], [4.1, 0.05, 35.19], [3.0, 5.99, 34.51], [5.26, 6.02, 33.77], [3.01, 6.03, 32.18], [5.23, 5.93, 31.6], [3.9, 0.5, 30.24]], "largest_force_eV_per_A": 0.02}, "notes_on_the_results": {"known_limit": "The crystals have begun to react or mix, which the values include, where atoms have lost at least half of their shortest bonds to their own crystal and are bonded to the other: 1 Au of AgAuF₄ (from F to Si), 4 F of AgAuF₄ (from Au to Si) and 2 Si of NiSi₂ (from Si to F). Against measurements of liquid metals on crystals with a gap, this method's works of separation did worse than predicting no change. They are those of ideal, clean faces, and can be many times the measured ones, above all on diamond, SiC and nitrides. Our DFT code often warns that a k-mesh, which is shifted off Γ, lacks the crystal's symmetry. For 107 bulk crystals with that warning, the HSE06 gaps were within 0.1 eV of VASP's. Its effect on the slabs is untested.", "warnings": ["The joined cell has rearranged, moving an atom of Ag in AgAuF₄ by 1.7 Å, and another search could end elsewhere."]}, "run_times": ["structure search with the learned potential PET-MAD and D3 (132 atoms): 395 s on 16 vCPUs (AMD EPYC).", "r²SCAN+rVV10 potentials and edges of a bulk crystal in our DFT code (12 atoms): 5 s on 16 vCPUs (AMD EPYC).", "HSE06 band edges of a bulk crystal in our DFT code (12 atoms): 8 s on 16 vCPUs (AMD EPYC).", "r²SCAN+rVV10 relaxation of a slab in our DFT code, 3 runs (48 to 132 atoms): 72 to 426 s each on 16 vCPUs (AMD EPYC, Intel Xeon).", "r²SCAN+rVV10 single point of a slab in our DFT code, 3 runs (48 to 132 atoms): 39 to 382 s each on 16 vCPUs (AMD EPYC)."]}